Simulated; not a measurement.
{"material": "P-6m2 WN(0001) on Pnma BaI₂(001)", "family": "metals on semiconductors and insulators", "design": {"substrate": "BaI2", "film": "WN", "fit": 1}, "method": "One abrupt interface between two stoichiometric slabs in vacuum, at 0 K, with the film strained to the substrate. Indices are on the axes of each space group's standard setting. Each crystal was relaxed beforehand in r²SCAN+rVV10 in VASP. The learned potential PET-MAD ranked its faces and endings, and with D3 chose the arrangement, and but for magnetic metals and some other magnets set the film's thinning and inner displacements and each slab's far face, which DFT holds as they are. r²SCAN+rVV10 in our DFT code (PAW, 480 eV, dipole correction) relaxed up to 6 Å on each side of the interface, and the same atoms of each slab alone, for up to three pairs of endings. The values are those of the pair with the highest work of separation less the cost of its two cuts, which is the potential's less what the bare slabs gain in DFT. Band edges are those of the unstrained bulk crystals in HSE06, plus any spin–orbit shift from r²SCAN in VASP, lined up by the atoms' potentials in each slab's middle, and followed to the interface along any field there.", "check_against_measurements": {"summary": "The barriers were compared with published measurements on 249 pairs, whatever face was measured and with a pair's two barriers related by its measured gap, and were 0.45 eV off for electrons and 0.53 for holes (root mean square), with the largest misses on wide gaps. Their differences between two substrates under one metal beat predicting none, though for electrons only narrowly without the gaps of over 5 eV, but those between two metals on one substrate didn't: they were 0.44 eV off against 0.38, though 70% of those measured at 0.2 eV or more had the right sign. The works were compared with those of 62 pairs, mostly from liquid drops on ceramics or glass and then raised by 28% (the median by which the solid metals' calculated surface energies exceed their liquids' measured surface tensions), and were 0.76 J/m² too high on average, most of all on nitrides, SiC and diamond, and their differences were worse than predicting none (1.04 against 0.54 J/m²). The dipole is unchecked. Where two metals' barriers were calculated to differ by 0.65 eV or more, the measured difference was typically a third of that, so a ranking of metals is the calculation's, and may not hold in real contacts. The 25 electron barriers that were calculated at 0.6 eV or less, with 1.5 eV or more for holes, were 0.5 eV too low on average. About a fifth of the library was added after this comparison: most of its magnets, ordered alloys and semimetals, every crystal of over 24 atoms, and those with Pr, Nd or a noble gas. Eleven electron barriers with those metals, seven of them Cr's, were then 0.77 eV off, or 0.43 without Cr on BN, which was 2.2 eV too low. Three more were stopped unfinished.", "properties": {"electron barrier": {"bar": "missed, with an error in a change of substrate of 0.63 eV, against a bar of 0.40 and 1.31 for predicting no change", "least_change_taken_as_resolved": "0.65 eV"}, "hole barrier": {"bar": "missed, with an error in a change of substrate of 0.80 eV, against a bar of 0.40 and 1.71 for predicting no change", "least_change_taken_as_resolved": "0.8 eV"}}, "failed": {"a barrier's change between two metals on one substrate": "an error of 0.44 eV, against a bar of 0.40 and 0.38 for predicting no change", "work of separation": "an error in a change of 1.04 J/m², against a bar of 0.45 and 0.54 for predicting no change"}}, "known_limit": "Against measurements of liquid metals on crystals with a gap, this method's works of separation did worse than predicting no change. They are those of ideal, clean faces, and can be many times the measured ones, above all on diamond, SiC and nitrides.", "warnings": ["Nothing tests how far the two crystals would react in time, or whether this interface could be grown. Other faces, endings or oxygen contents can give very different values."], "substrate": {"formula": "BaI2", "space_group": "Pnma", "lattice_lengths_A": [8.895, 5.285, 10.696], "face": "(001)", "cells_in_the_ending": 1, "outer_planes_before_relaxing": "I, Ba at 0.5 Å, I at 1.0 Å, I at 2.5 Å", "on_the_relaxed_bare_face": "each element's outermost atom lies at a depth of 0.0 Å for I and 0.9 Å for Ba", "hse06_gap_eV": 3.9, "r2scan_rvv10_gap_without_spin_orbit_coupling_eV": 3.68, "spin_orbit_coupling_included": true, "bare_ionisation_energy_eV": 5.88, "bare_electron_affinity_eV": 1.99}, "film": {"formula": "WN", "space_group": "P-6m2", "lattice_lengths_A": [2.845, 2.845, 2.888], "face": "(0001)", "cells_in_the_ending": 1, "outer_planes_before_relaxing": "W, N at 1.4 Å, W at 2.9 Å", "on_the_relaxed_bare_face": "each element's outermost atom lies at a depth of 0.0 Å for W and 1.4 Å for N", "note": "The lattice lengths are the unstrained crystal's, and the bare levels the strained film's.", "bare_work_function_eV": 5.25}, "fit": "13 cells of WN(0001) on 2 of BaI₂(001), with [7-5-20] along [1-10], in 94.0 Å² and 152 atoms; the film is strained by +3.0% and +0.1% in the plane and −1.0% along its normal", "values": {"electron_barrier_eV": 1.0, "hole_barrier_eV": 2.89, "work_of_separation_J_per_m2": 0.89, "shortest_distance_across_A": 2.83, "interface_dipole_eV": 2.25}, "standard_errors": {"work_of_separation_J_per_m2": 0.13, "electron_barrier_eV": 1.22, "hole_barrier_eV": 1.22, "interface_dipole_eV": 0.34, "shortest_distance_across_A": 0.37}, "definitions": {"electron_barrier_eV": "The substrate's conduction edge less the Fermi level.", "hole_barrier_eV": "The Fermi level less the substrate's valence edge.", "work_of_separation_J_per_m2": "The energy to part the interface into two relaxed slabs, with the film still strained.", "shortest_distance_across_A": "The shortest distance between an atom of the substrate and one of the film.", "interface_dipole_eV": "How far joining raises the film's levels against the substrate's, from where a common vacuum level puts them.", "standard_errors": "Rough allowances for tied endings, a field in a slab, charge in r²SCAN's bands or a semimetal's gap on the k-mesh. They aren't statistical, and leave out the method's own error."}, "search": ["the learned potential PET-MAD, with D3's dispersion, relaxed 32 placings of 2 pairs of endings, and has a work of separation of 0.73 J/m² for this one", "BaI₂ ends, before relaxing and in one cell of its face, in I, Ba at 0.5 Å, I at 1.0 Å, I at 2.5 Å", "WN ends, before relaxing and in one cell of its face, in W, N at 1.4 Å, W at 2.9 Å"], "other_endings": ["in the same DFT with WN ending in N, W at 1.4 Å, N at 2.9 Å, which ranks 0.25 J/m² behind: electron barrier 3.45 eV, hole barrier 0.45 eV, dipole +1.57 eV and work of separation 0.63 J/m², with a bare work function of 7.00 eV for WN and N–I nearest across (its joined cell's furthest atom, of I, moved 0.66 Å)", "another pair of endings ties with the first, in this ranking or in the potential's alone, so its values could have come first"], "bonding": "shortest distance across 2.83 Å (W–I, the film's atom first); contacts within 1.17 times their covalent radii and 0.7 Å of both atoms' shortest: W–I 8.5 per nm² at 2.83–3.03 Å, W–Ba 3.2 per nm² at 3.22–3.90 Å", "structure": {"cell_A": [[5.285, 8.895, 0.0], [-5.285, 8.895, 0.0], [0.0, 0.0, 46.08]], "symbols": "I Ba I I Ba I I Ba I I Ba I I Ba I I Ba I I Ba I I Ba I I Ba I I Ba I I Ba I I Ba I I Ba I I Ba I I Ba I I Ba I N W N W N W N W N W N W N W N W N W N W N W N W N W N W N W N W N W N W N W N W N W N W N W N W N W N W N W N W N W N W N W N W N W N W N W N W N W N W N W N W N W N W N W N W N W N W N W N W N W N W N W N W", "substrate_atoms": 48, "positions_from_the_learned_potential_A": [[-1.33, 8.77, 6.92], [1.31, 6.72, 7.78], [1.32, 3.15, 7.73], [-1.33, 14.49, 9.59], [-1.33, 11.04, 9.88], [1.32, 8.65, 10.63], [1.32, 4.21, 12.32], [-1.32, 15.55, 12.84], [-1.32, 10.17, 13.37], [1.32, 7.62, 14.87], [1.32, 2.24, 15.4], [-1.32, 13.58, 15.92], [-1.32, 9.13, 17.67], [1.32, 6.69, 18.19], [1.32, 3.17, 18.72], [-1.32, 14.62, 20.22], [-1.32, 11.1, 20.75], [1.32, 8.66, 21.26], [1.34, 4.1, 22.98], [4.0, 6.78, 23.39], [-1.23, 10.23, 24.19], [1.27, 6.99, 25.6], [-3.91, 11.09, 26.21], [-0.67, 13.53, 27.21], [3.95, 8.77, 6.92], [-3.97, 6.72, 7.78], [1.32, 12.05, 7.73], [-1.33, 5.6, 9.59], [3.95, 11.04, 9.88], [-3.97, 8.65, 10.63], [1.32, 13.11, 12.32], [-1.32, 6.66, 12.84], [3.96, 10.17, 13.37], [-3.96, 7.62, 14.87], [1.32, 11.14, 15.4], [-1.32, 4.69, 15.92], [3.96, 9.13, 17.67], [-3.96, 6.69, 18.19], [1.32, 12.07, 18.72], [-1.32, 5.72, 20.22], [3.96, 11.1, 20.75], [-3.96, 8.66, 21.26], [1.35, 13.18, 23.23], [-1.37, 6.81, 23.36], [3.96, 10.21, 24.19], [-3.94, 7.64, 25.51], [1.38, 10.35, 26.37], [-1.65, 4.73, 27.21], [-1.09, 14.95, 39.16], [3.77, 7.67, 38.05], [-1.13, 14.98, 36.5], [3.73, 7.69, 35.16], [-1.13, 14.98, 33.75], [3.76, 7.68, 32.31], [-1.11, 14.97, 30.96], [3.72, 7.74, 29.57], [0.94, 12.89, 39.16], [0.51, 14.51, 38.05], [0.9, 12.92, 36.5], [0.48, 14.53, 35.16], [0.9, 12.93, 33.75], [0.51, 14.52, 32.32], [0.93, 12.92, 30.93], [0.47, 14.59, 29.54], [2.97, 10.84, 39.16], [2.55, 12.46, 38.05], [2.93, 10.87, 36.5], [2.51, 12.48, 35.16], [2.93, 10.88, 33.76], [2.54, 12.49, 32.33], [2.94, 10.91, 30.98], [2.55, 12.45, 29.53], [-1.91, 12.21, 39.16], [-2.33, 13.83, 38.05], [-1.95, 12.24, 36.5], [2.92, 4.95, 35.16], [-1.95, 12.24, 33.74], [-2.34, 13.84, 32.31], [-1.92, 12.26, 30.94], [2.93, 4.96, 29.5], [0.13, 10.16, 39.16], [-0.3, 11.77, 38.05], [0.09, 10.19, 36.5], [-0.33, 11.8, 35.16], [0.09, 10.19, 33.74], [-0.31, 11.81, 32.31], [0.07, 10.23, 30.95], [-0.34, 11.78, 29.48], [2.16, 8.1, 39.16], [1.73, 9.72, 38.05], [2.12, 8.14, 36.5], [1.7, 9.74, 35.16], [2.12, 8.14, 33.75], [1.71, 9.75, 32.29], [2.12, 8.11, 30.99], [1.72, 9.74, 29.57], [-2.72, 9.47, 39.16], [-3.14, 11.09, 38.05], [-2.76, 9.5, 36.5], [-3.18, 11.11, 35.16], [-2.76, 9.51, 33.75], [-3.16, 11.11, 32.27], [-2.75, 9.47, 30.98], [-3.2, 11.08, 29.55], [-0.69, 7.42, 39.16], [-1.11, 9.04, 38.05], [-0.73, 7.45, 36.5], [-1.14, 9.06, 35.16], [-0.73, 7.45, 33.75], [-1.13, 9.05, 32.29], [-0.72, 7.43, 30.95], [-1.15, 9.08, 29.53], [1.35, 5.37, 39.16], [0.92, 6.98, 38.05], [1.31, 5.4, 36.5], [0.89, 7.01, 35.16], [1.3, 5.4, 33.74], [0.9, 6.99, 32.29], [1.34, 5.37, 30.92], [0.93, 7.07, 29.52], [-3.53, 6.73, 39.16], [-3.96, 8.35, 38.05], [-3.57, 6.77, 36.5], [-3.99, 8.37, 35.16], [-3.57, 6.77, 33.75], [-3.97, 8.36, 32.3], [-3.55, 6.74, 30.94], [-3.99, 8.39, 29.53], [-1.5, 4.68, 39.16], [-1.92, 6.3, 38.05], [-1.54, 4.71, 36.5], [-1.96, 6.32, 35.16], [-1.54, 4.72, 33.76], [-1.94, 6.31, 32.32], [-1.52, 4.72, 30.96], [-1.92, 6.36, 29.51], [0.53, 2.63, 39.16], [0.11, 4.25, 38.05], [0.49, 2.66, 36.5], [0.08, 4.27, 35.16], [0.5, 2.67, 33.75], [0.1, 4.27, 32.31], [0.49, 2.69, 30.95], [0.07, 4.25, 29.5], [5.0, 8.79, 39.16], [-0.71, 1.51, 38.05], [4.97, 8.82, 36.5], [-0.74, 1.53, 35.16], [4.97, 8.82, 33.75], [-0.72, 1.54, 32.29], [4.98, 8.81, 30.99], [-0.72, 1.49, 29.54]], "relaxed_positions_A": [[-1.33, 8.77, 6.92], [1.31, 6.72, 7.78], [1.32, 3.15, 7.73], [-1.33, 14.49, 9.59], [-1.33, 11.04, 9.88], [1.32, 8.65, 10.63], [1.32, 4.21, 12.32], [-1.32, 15.55, 12.84], [-1.32, 10.17, 13.37], [1.32, 7.62, 14.87], [1.32, 2.24, 15.4], [-1.32, 13.58, 15.92], [-1.32, 9.13, 17.67], [1.32, 6.69, 18.19], [1.32, 3.17, 18.72], [-1.32, 14.62, 20.22], [-1.32, 11.1, 20.75], [1.32, 8.66, 21.26], [1.33, 4.26, 22.93], [3.99, 6.7, 23.58], [-1.34, 10.11, 23.99], [1.19, 7.03, 25.88], [-3.9, 11.24, 25.99], [-0.83, 13.4, 26.68], [3.95, 8.77, 6.92], [-3.97, 6.72, 7.78], [1.32, 12.05, 7.73], [-1.33, 5.6, 9.59], [3.95, 11.04, 9.88], [-3.97, 8.65, 10.63], [1.32, 13.11, 12.32], [-1.32, 6.66, 12.84], [3.96, 10.17, 13.37], [-3.96, 7.62, 14.87], [1.32, 11.14, 15.4], [-1.32, 4.69, 15.92], [3.96, 9.13, 17.67], [-3.96, 6.69, 18.19], [1.32, 12.07, 18.72], [-1.32, 5.72, 20.22], [3.96, 11.1, 20.75], [-3.96, 8.66, 21.26], [1.31, 13.15, 23.11], [-1.44, 6.71, 23.56], [4.04, 10.13, 24.01], [-3.99, 7.77, 25.89], [1.36, 10.51, 25.97], [-1.62, 4.57, 26.67], [-1.13, 14.84, 38.65], [3.73, 7.56, 37.54], [-1.17, 14.87, 35.99], [3.7, 7.58, 34.65], [-1.15, 14.89, 33.23], [3.7, 7.59, 31.75], [-1.13, 14.83, 30.41], [3.71, 7.6, 29.09], [0.9, 12.79, 38.65], [0.48, 14.4, 37.54], [0.86, 12.82, 35.99], [0.44, 14.43, 34.65], [0.87, 12.81, 33.24], [0.49, 14.4, 31.82], [0.91, 12.8, 30.44], [0.43, 14.44, 29.03], [2.93, 10.73, 38.65], [2.51, 12.35, 37.54], [2.9, 10.77, 35.99], [2.48, 12.37, 34.65], [2.91, 10.75, 33.25], [2.49, 12.39, 31.84], [2.91, 10.81, 30.48], [2.48, 12.35, 29.02], [-1.94, 12.1, 38.65], [-2.37, 13.72, 37.54], [-1.98, 12.13, 35.99], [2.88, 4.85, 34.65], [-1.99, 12.11, 33.25], [-2.38, 13.74, 31.83], [-1.93, 12.16, 30.47], [2.88, 4.83, 29.0], [0.09, 10.05, 38.65], [-0.34, 11.67, 37.54], [0.05, 10.08, 35.99], [-0.37, 11.69, 34.65], [0.07, 10.06, 33.22], [-0.35, 11.71, 31.82], [0.0, 10.12, 30.4], [-0.39, 11.64, 29.0], [2.12, 8.0, 38.65], [1.7, 9.61, 37.54], [2.08, 8.03, 35.99], [1.66, 9.64, 34.65], [2.09, 8.02, 33.26], [1.69, 9.6, 31.78], [2.02, 7.94, 30.45], [1.65, 9.66, 29.13], [-2.76, 9.36, 38.65], [-3.18, 10.98, 37.54], [-2.8, 9.4, 35.99], [-3.21, 11.0, 34.65], [-2.77, 9.41, 33.23], [-3.2, 10.98, 31.75], [-2.8, 9.27, 30.38], [-3.24, 11.0, 29.13], [-0.72, 7.31, 38.65], [-1.15, 8.93, 37.54], [-0.76, 7.34, 35.99], [-1.18, 8.95, 34.65], [-0.76, 7.35, 33.25], [-1.18, 8.91, 31.77], [-0.72, 7.29, 30.35], [-1.19, 8.95, 29.02], [1.31, 5.26, 38.65], [0.88, 6.88, 37.54], [1.27, 5.29, 35.99], [0.85, 6.9, 34.65], [1.29, 5.28, 33.22], [0.82, 6.84, 31.79], [1.28, 5.28, 30.32], [0.92, 6.93, 28.9], [-3.57, 6.63, 38.65], [-4.0, 8.24, 37.54], [-3.61, 6.66, 35.99], [-4.03, 8.27, 34.65], [-3.6, 6.64, 33.23], [-3.97, 8.22, 31.8], [-3.59, 6.64, 30.35], [-4.0, 8.24, 28.89], [-1.54, 4.57, 38.65], [-1.96, 6.19, 37.54], [-1.58, 4.61, 35.99], [-1.99, 6.21, 34.65], [-1.56, 4.61, 33.25], [-1.97, 6.21, 31.81], [-1.55, 4.6, 30.45], [-1.96, 6.19, 28.98], [0.5, 2.52, 38.65], [0.07, 4.14, 37.54], [0.46, 2.55, 35.99], [0.04, 4.16, 34.65], [0.48, 2.53, 33.24], [0.08, 4.16, 31.82], [0.42, 2.59, 30.42], [0.01, 4.18, 28.97], [4.97, 8.68, 38.65], [-0.74, 1.4, 37.54], [4.93, 8.71, 35.99], [-0.78, 1.42, 34.65], [4.93, 8.71, 33.25], [-0.76, 1.41, 31.78], [5.05, 8.68, 30.42], [-0.79, 1.38, 29.08]], "largest_force_eV_per_A": 0.079}, "run_times": ["structure search with the learned potential PET-MAD and D3 (152 atoms): 414 s on 16 vCPUs (AMD EPYC).", "r²SCAN+rVV10 potentials and edges of a bulk crystal in our DFT code (12 atoms): 6 s on 16 vCPUs (AMD EPYC).", "HSE06 band edges of a bulk crystal in our DFT code (12 atoms): 20 s on 16 vCPUs (AMD EPYC).", "r²SCAN+rVV10 relaxation of a slab in our DFT code, 6 runs (48 to 152 atoms): 42 to 1,290 s each on 16 vCPUs (AMD EPYC, Intel Xeon).", "r²SCAN+rVV10 single point of a slab in our DFT code, 2 runs (152 atoms): 188 to 232 s each on 60 vCPUs (Intel Xeon).", "r²SCAN+rVV10 single point of a slab in our DFT code, 3 runs (48 to 104 atoms): 57 to 125 s each on 16 vCPUs (AMD EPYC)."]}